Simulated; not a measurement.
{"title": "Ordered monolayers of R–SH (R = 12,12,12-trifluorododecyl) on bare RuAl(110)", "method": "Plane-wave PAW DFT in VASP 6.6.1, at 0 K with no vibrations. rev-vdW-DF2 relaxed the structures, and r²SCAN+rVV10, optB88-vdW and BEEF-vdW are single points on those. The three vdW-DFs use VASP's recommended PAW datasets at 500 eV, and r²SCAN+rVV10 harder ones at 600 eV. The single points have real-space projectors, a dipole correction and on a metal a finer mesh of k-points than the relaxations. Smearing is Gaussian, of 0.15 eV on a metal and otherwise 0.03, and energies are extrapolated to none. At each density, rigid molecules with extended chains were packed from random starts, the learned potential PET-MAD-S with D3 relaxed and varied the best of those, and DFT relaxed the lowest few. The free molecule is the lowest of up to four conformers, with its chain extended.", "known_errors": "This kind of calculation missed our marks against measured monolayers, each of which was compared at its measured density, or else at the one with the lowest energy per molecule. For 33 layers the change of work function was off by 0.5 to 0.6 eV (69 to 87%, by the functional), mostly too negative, which is about as poor as guessing one value. Only 8 of those were measured from a clean face, and there rev-vdW-DF2 was off by 0.4 eV (56%). The tilts of 22 were off by 23° (109%), mostly too large. The thicknesses of 13 were off by 18%, and the densities of 18 by 19%, both mostly too small. The energies are unchecked. A second, harder search of 55 random layers found a packing over 0.1 eV lower for 3 of them, by up to 0.3 eV (16%). It moved their changes of work function, which depend strongly on the packing, by about 0.14 eV (12%) on average, and by up to 1.6 eV. Finer k-points moved 16 layers' energies by at most 0.02 eV (0.3% on average). The layer is a perfect crystal with at most three molecules in its cell, on a flat face. So small a cell can space the heads unevenly, which overstates a layer's crowding. A real layer has disordered chains, domains and pinholes, and may rebuild the face, as thiolates do on Cu, Ag and Au by binding adatoms. The search started from the stated form of the head, with acidic protons free to move, so another form may be lower. No barrier to forming the layer, or to its falling apart, was calculated. The energies leave out the entropy that a gas loses on binding, and any solvent, so they don't by themselves say which density forms. ", "face": {"name": "bare RuAl(110)", "made": "The slab was cut from the bulk crystal, with 4 atomic layers. The lowest 2 are held at the bulk's places. It keeps the lattice constants of r²SCAN+rVV10, and was relaxed again in each layer's own cell.", "caveat": "In r²SCAN+rVV10 this slab is slightly lower with weak magnetic moments, which may be an artefact of the functional."}, "molecule": {"formula": "C₁₂H₂₃F₃S", "smiles": "SCCCCCCCCCCCC(F)(F)F", "R": "12,12,12-trifluorododecyl"}, "equation": "R–SH → RS* + ½ H₂", "notation": "* marks what is on the face, and a negative energy is downhill from the clean face and the gas. A tilt is from the face's normal, and the thickness runs from the clean face's highest atom to each molecule's highest, both other than H, and is averaged over the cell's molecules. The change of work function is that of the vacuum level over the face, against that under the slab.", "layers": [{"molecules_per_nm²": 3.99, "area_per_molecule_Å²": 25.1, "molecules_in_the_cell": 1, "k_points": "9×9", "energy_of_the_equation_per_molecule_eV": {"rev-vdW-DF2": -3.2, "r²SCAN+rVV10": -3.35, "optB88-vdW": -3.53, "BEEF-vdW": -2.67}, "energy_per_area_in_rev-vdW-DF2_eV_per_nm²": -12.8, "change_of_work_function_eV": {"rev-vdW-DF2": -0.03, "r²SCAN+rVV10": -0.04, "optB88-vdW": 0.01, "BEEF-vdW": 0.1}, "work_function_of_the_clean_slab_eV": {"rev-vdW-DF2": 4.97, "r²SCAN+rVV10": 4.81, "optB88-vdW": 4.92, "BEEF-vdW": 4.91}, "tilt_of_each_tail_degrees": [43], "thickness_Å": 14.3, "gauche_bonds_within_the_cell's_tails": 0, "each_molecule's_bonds_to_the_face_Å": ["S–Ru 2.34, S–Ru 2.34"], "packings_relaxed_with_the_potential": 63, "DFT's_other_packings_above_it_eV_per_molecule": [0.13, 0.16]}, {"molecules_per_nm²": 3.19, "area_per_molecule_Å²": 31.3, "molecules_in_the_cell": 2, "k_points": "5×6", "energy_of_the_equation_per_molecule_eV": {"rev-vdW-DF2": -3.07, "r²SCAN+rVV10": -3.23, "optB88-vdW": -3.4, "BEEF-vdW": -2.52}, "energy_per_area_in_rev-vdW-DF2_eV_per_nm²": -9.8, "change_of_work_function_eV": {"rev-vdW-DF2": -0.09, "r²SCAN+rVV10": -0.1, "optB88-vdW": -0.05, "BEEF-vdW": 0.0}, "work_function_of_the_clean_slab_eV": {"rev-vdW-DF2": 4.95, "r²SCAN+rVV10": 4.81, "optB88-vdW": 4.92, "BEEF-vdW": 4.91}, "tilt_of_each_tail_degrees": [57, 55], "thickness_Å": 11.7, "gauche_bonds_within_the_cell's_tails": 0, "each_molecule's_bonds_to_the_face_Å": ["S–Ru 2.34, S–Ru 2.35", "S–Ru 2.33, S–Ru 2.34, S–Al 2.70"], "packings_relaxed_with_the_potential": 80, "DFT's_other_packings_above_it_eV_per_molecule": [0.05, 0.11]}], "between_the_densities": {"molecules_per_nm²_with_the_lowest_energy_per_molecule": {"rev-vdW-DF2": 3.99, "r²SCAN+rVV10": 3.99, "optB88-vdW": 3.99, "BEEF-vdW": 3.99}, "one_density_is_within_0.05_eV_of_the_lowest_in_every_method": true, "energy_of_each_added_molecule_eV": {"from 3.19 to 3.99 per nm²": {"rev-vdW-DF2": -3.7, "r²SCAN+rVV10": -3.8, "optB88-vdW": -4.1, "BEEF-vdW": -3.3}}, "note": "An added molecule's energy is a small difference between two layers, which magnifies their errors several times."}, "structure_of_one_layer": {"molecules_per_nm²": 3.99, "cell_Å": [[-2.977, 4.21, 0.0], [-2.977, -4.21, 0.0], [0.0, 0.0, 42.0]], "atoms_Å": ["Ru -2.98 2.10 1.00 held", "Al -4.47 0.00 1.00 held", "Ru 0.00 0.00 3.10 held", "Al -1.49 -2.10 3.10 held", "Ru -2.98 -2.11 5.20", "Al -1.49 -0.01 5.17", "Ru -2.94 0.02 7.44", "Al -1.49 2.10 7.29", "Ru -2.98 -2.10 1.00 held", "Al -1.49 0.00 1.00 held", "Ru -2.98 0.00 3.10 held", "Al -1.49 2.10 3.10 held", "Ru -2.97 2.10 5.21", "Al -4.46 -0.00 5.27", "Ru -3.01 -4.19 7.43", "Al -1.49 -2.08 7.26", "S -4.47 -0.08 9.20", "C -4.53 1.34 10.39", "C -5.88 1.39 11.09", "C -5.91 2.44 12.21", "C -7.30 2.57 12.84", "C -7.34 3.53 14.03", "C -8.73 3.69 14.63", "C -8.76 4.58 15.87", "C -10.16 4.75 16.47", "C -10.16 5.56 17.76", "C -11.56 5.71 18.37", "C -11.50 6.36 19.75", "C -12.85 6.49 20.41", "F -12.78 7.15 21.60", "F -13.75 7.19 19.63", "F -13.44 5.27 20.66", "H -4.32 2.29 9.86", "H -3.70 1.16 11.10", "H -6.12 0.40 11.51", "H -6.66 1.61 10.34", "H -5.17 2.18 12.98", "H -5.61 3.42 11.79", "H -8.02 2.89 12.07", "H -7.64 1.57 13.18", "H -6.96 4.52 13.71", "H -6.63 3.18 14.81", "H -9.42 4.10 13.87", "H -9.13 2.69 14.89", "H -8.09 4.15 16.64", "H -8.34 5.57 15.63", "H -10.82 5.22 15.72", "H -10.59 3.75 16.67", "H -9.73 6.56 17.57", "H -9.50 5.08 18.50", "H -12.20 6.31 17.69", "H -12.03 4.71 18.45", "H -10.87 5.77 20.43", "H -11.07 7.37 19.70"]}, "run_times": ["rev-vdW-DF2 relaxation of a molecule in VASP, with the learned potential PET-MAD-S choosing the steps, 2 runs (39 atoms): 361 to 436 s each on 32 vCPUs (AMD EPYC).", "single points of a molecule in VASP, in rev-vdW-DF2, optB88-vdW, BEEF-vdW (39 atoms): 687 s on 32 vCPUs (AMD EPYC).", "single points of a molecule in VASP, in r²SCAN+rVV10 (39 atoms): 349 s on 32 vCPUs (AMD EPYC).", "rev-vdW-DF2 relaxation of a molecule in VASP, with the learned potential PET-MAD-S choosing the steps (2 atoms): 160 s on 8 vCPUs (AMD EPYC).", "single points of a molecule in VASP, in rev-vdW-DF2, optB88-vdW, BEEF-vdW (2 atoms): 206 s on 8 vCPUs (AMD EPYC).", "single points of a molecule in VASP, in r²SCAN+rVV10 (2 atoms): 183 s on 8 vCPUs (AMD EPYC).", "search over packings with the learned potential PET-MAD-S and D3 (54 atoms): 182 s on 16 vCPUs (Intel Xeon).", "rev-vdW-DF2 relaxation in VASP, with the learned potential PET-MAD-S choosing the steps, 6 runs (54 to 116 atoms): 1,526 to 6,055 s each on 32 vCPUs (AMD EPYC, Intel Xeon).", "rev-vdW-DF2 relaxation in VASP, with the learned potential PET-MAD-S choosing the steps, 5 runs (16 to 40 atoms): 699 to 3,506 s each on 16 vCPUs (AMD EPYC, Intel Xeon).", "single points in VASP, in rev-vdW-DF2, optB88-vdW, BEEF-vdW, 3 runs (54 to 116 atoms): 1,464 to 5,972 s each on 32 vCPUs (AMD EPYC, Intel Xeon).", "single points in VASP, in r²SCAN+rVV10, 4 runs (16 to 116 atoms): 2,075 to 7,207 s each on 32 vCPUs (AMD EPYC, Intel Xeon).", "single points in VASP, in rev-vdW-DF2, with spin, 2 runs (54 to 116 atoms): 732 to 1,396 s each on 32 vCPUs (AMD EPYC, Intel Xeon).", "single points in VASP, in rev-vdW-DF2, optB88-vdW, BEEF-vdW, 3 runs (16 to 40 atoms): 1,197 to 2,850 s each on 16 vCPUs (AMD EPYC, Intel Xeon).", "search over packings with the learned potential PET-MAD-S and D3 (116 atoms): 876 s on 32 vCPUs (AMD EPYC)."]}